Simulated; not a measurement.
{"capacitor": "A film of polar (Pca2₁) Hf₀.₅Zr₀.₅O₂ (001), 8 cation planes thick, at the polar bulk's lattice, between Si-ended MoSi₂(001) electrodes, polarised upwards, with one O vacancy in the outermost layer at the top face", "model": "It's a periodic stack at 0 K, which starts as one domain with abrupt, coherent interfaces, though the search may move their outermost anions. One slab of the electrode joins the film's top to the next image's bottom, which shorts the capacitor. The cell's area is 52.8 Å², each plane has 4 of the film's cations, and the electrodes are strained onto it. The alloy is one ordered arrangement, with the same composition in every layer, so its gap can differ from a random alloy's. Unless a change is named, the film starts stoichiometric, with each face ending in half of a plane of O, one for each outermost cation. Polarisation is counted from the cubic fluorite's, with every O kept between its two planes of cations.", "method": "Plane-wave PAW DFT in VASP 6.6.1 at 520 eV, with 4 irreducible k-points, Gaussian smearing of 0.15 eV and no spin. For each face the learned potential PET-MAD proposed structures, from a basin-hopping search of the registry and the outermost atoms' places, at one orientation of the electrode. Where it found several low ones, they were ranked by three DFT steps each, in a film of 6 cation planes whose middle was held as in the bulk. The whole stack's atoms and its third cell vector were then relaxed in r²SCAN+rVV10, with PET-MAD proposing the steps. Every other method is a single point on that structure. In that relaxed stack PET-MAD tried 12 anions to take. After three DFT steps its best starts had 0.00 eV, 0.39 eV, 1.53 eV (from the unrelaxed site), 0.39 eV, 0.00 eV and 0.39 eV (from the unrelaxed site) over the one that was relaxed in r²SCAN+rVV10, as a neutral cell. The defect repeats every 53 Å² (1.9×10¹⁴ cm⁻²), with its nearest image 7.3 Å away. A defect can trade electrons with the electrodes, and a charged one is then a sheet of charge, which can cost more than a dilute one would. The O goes to O₂ at 0 K, with no zero-point energy or correction of the molecule's binding. Where atoms took each other's sites, the defect is given where it ended. The emptied site is carried with the cation planes beside it. The bands' shifts are those of the electrostatic potential at the cations. A barrier is the distance from the Fermi level to the film's band edge, extrapolated to its outermost cations along the straight line of the electrostatic potential at its middle's atoms, whose slope is the field. In a polar (001) fluorite that line is fitted with a tail from each face, which falls to 31% a plane, so its field is the one that the middle would have without the faces' distortions. r²SCAN+rVV10's edges are those of a crystal that repeats the film's middle, on a Γ-centred mesh and without spin–orbit coupling. A layer's offset is null where it lacks a fifth or more of the bulk's anions. The outermost layer has the O on both sides of the outermost cations.", "known_errors": "These energies have no measured values to be checked against. Faces of nearly the same energy can have very different barriers, and the search can miss a lower one. Between HfO₂, Hf₀.₅Zr₀.₅O₂ and ZrO₂ on one electrode, beyond the usual shift between those films, 30% of the barriers differed by over 0.25 eV (14% of their mean), and the worst by 2.5 eV, which can reverse the change on switching. So such a difference may come from the face that was found, and not from the film or electrode.", "numerical_checks": "The relaxation took 6 DFT points, and left a largest force of 0.015 eV/Å. A single point with spin kept some moments, but changed the energy by under 0.005 eV a cell, which is too little to tell whether the stack is magnetic.", "the_film's_bulk": {"lattice": "stress-free", "atoms_in_its_cell": 12, "that_cell's_r²SCAN+rVV10_edges_A": [5.245, 5.035, 5.057], "angles_deg": [90.0, 90.0, 90.0], "gaps_eV": {"r²SCAN+rVV10": 4.59, "PBEsol": 4.03, "LDA": 3.97, "RPBE": 4.14, "TASK": 5.33, "HSE06": 5.75}, "the_polar_phase's_r²SCAN+rVV10_polarisation_across_the_film_uC_per_cm2": 54.7, "its_PBEsol_optical_permittivity": 5.22}, "the_electrodes": {"crystal": "tetragonal MoSi₂", "face": "Si-ended MoSi₂(001)", "r²SCAN+rVV10_bulk_a_b_c_A": [3.198, 3.198, 7.811], "principal_strains_to_fit_the_film_percent": [3.7, -0.4], "atomic_planes": 9, "atoms_in_its_first_plane": {"Si": 5}}, "energy_to_make_it_eV": {"r²SCAN+rVV10": 4.73, "PBEsol": 4.3, "LDA": 4.71, "RPBE": 3.94, "the_methods_agree_in_sign": "yes", "PBEsol_on_a_finer_k-mesh": 4.3}, "without_the_defect": {"outcome": "It stays polar, with 116% of the bulk's polarisation across its middle.", "r²SCAN+rVV10_barriers_at_the_bottom_and_top_eV": {"for_electrons": [1.44, 2.4], "for_holes": [3.18, 2.22]}, "r²SCAN+rVV10_upward_field_MV_per_cm": 5.5}, "r²SCAN+rVV10_surroundings": {"the_emptied_site": {"height_above_the_bottom_cation_plane_A": 17.69, "its_nearest_atoms_before_A": "Zr 1.98; Hf 2.08; O 2.47; O 2.56; Zr 2.60; O 2.63; Zr 2.63; O 2.91", "and_after_A": "Zr 1.93; O 2.00; Hf 2.20; O 2.33; Zr 2.60; O 2.64; Si 2.75; Zr 2.77"}, "electrons_that_the_electrode's_own_atoms_gain_at_the_bottom_and_top_by_Bader": [0.1, 0.46], "cation_planes_from_the_bottom": {"height_A": [0.0, 2.51, 5.04, 7.57, 10.09, 12.61, 15.12, 17.55], "cations'_offset_above_their_layer's_anions_A": [null, 0.29, 0.3, 0.3, 0.31, 0.31, 0.32, null], "that_offset_in_the_bulk_A": [0.29, 0.29, 0.29, 0.29, 0.29, 0.29, 0.29, 0.29], "states_at_the_Fermi_level_per_eV_and_cation": [0.088, 0.0037, 0.00027, 2.7e-05, 3.1e-05, 0.0004, 0.0064, 0.064], "cations'_mean_Bader_charge_e": [2.54, 2.67, 2.67, 2.67, 2.67, 2.67, 2.66, 2.25], "that_offset_without_the_defect_A": [null, 0.32, 0.33, 0.33, 0.33, 0.34, 0.35, null], "the_defect's_shift_of_the_bands_against_the_Fermi_level_eV": [-0.13, -0.26, -0.36, -0.47, -0.57, -0.66, -0.71, -0.39]}}, "r²SCAN+rVV10_structure": {"formula": "O63Zr16Hf16Si30Mo15", "cell_A": [[5.247, 5.035, 0.0], [-5.244, 5.035, 0.0], [0.941, 2.47, 32.712]], "only_these_atoms_are_printed": "those within 4.5 Å of the defect", "the_emptied_site_x_y_z_A": [2.03, 1.99, 17.69], "atoms_x_y_z_A": "O 1.23 3.96 13.91; Zr 2.39 2.58 15.00; Hf -0.21 9.82 15.19; Hf -0.23 4.87 15.19; O -2.13 5.69 15.23; O 0.66 6.63 15.49; O 3.31 5.73 15.75; O 0.92 1.35 16.16; O -1.33 8.33 16.39; O 1.22 3.79 16.45; O -1.45 3.41 16.46; O 1.26 8.81 16.49; Zr -2.73 5.21 17.27; O -0.71 5.60 17.34; Hf 0.16 7.34 17.55; Hf -0.10 2.51 17.63; Zr 2.76 4.50 17.74; O 4.69 5.50 18.06; O 1.99 6.44 18.07; Si -1.42 7.68 19.68; Si -2.32 4.33 19.70; Si -0.25 0.41 19.75; Si 0.94 3.58 19.76; Mo -3.33 6.51 20.92; Mo 2.93 4.55 21.00"}, "notes_on_the_results": {"doubts": ["At one face or both, the electrode's atoms moved by a median of up to 0.3 Å against the film, so the energy includes its sliding or rearranging."]}, "run_times": ["r²SCAN+rVV10 relaxation of the film's bulk crystal in VASP (12 atoms): 974 s on 32 vCPUs (AMD EPYC).", "r²SCAN+rVV10, PBEsol, LDA, RPBE, TASK band edges of the film's bulk crystal in VASP (12 atoms): 110 s on 32 vCPUs (AMD EPYC).", "HSE06 band edges of the film's bulk crystal in VASP (12 atoms): 2,856 s on 32 vCPUs (AMD EPYC).", "r²SCAN+rVV10 Berry phases and PBEsol optical permittivity of the film's bulk crystal in VASP (12 atoms): 1,084 s on 32 vCPUs (AMD EPYC).", "r²SCAN+rVV10 relaxation of an electrode's bulk crystal in VASP (6 atoms): 698 s on 16 vCPUs (AMD EPYC).", "r²SCAN+rVV10 relaxation and single points of a molecule in VASP (2 atoms): 313 s on 16 vCPUs (AMD EPYC).", "search for an interface's structure with the learned potential PET-MAD, 2 runs (93 atoms): 440 to 482 s each on 32 vCPUs (AMD EPYC).", "first relaxation of a capacitor with the learned potential PET-MAD, 8 runs (117 to 141 atoms): 17 to 98 s each on 8 vCPUs (AMD EPYC, Intel Xeon).", "r²SCAN+rVV10 relaxation of a capacitor in VASP, with steps from PET-MAD, 15 runs (117 to 141 atoms): 1,327 to 4,267 s each on 32 vCPUs (AMD EPYC, Intel Xeon).", "search for a defect's site with the learned potential PET-MAD, 3 runs (141 atoms): 69 to 98 s each on 32 vCPUs (AMD EPYC, Intel Xeon).", "r²SCAN+rVV10 single point of a capacitor in VASP, with Bader charges by critic2, 2 runs (140 to 141 atoms): 821 to 1,096 s each on 32 vCPUs (Intel Xeon).", "PBEsol, LDA, RPBE single points of a capacitor in VASP, 2 runs (140 to 141 atoms): 1,246 to 1,742 s each on 32 vCPUs (AMD EPYC).", "PBEsol single point of a capacitor in VASP, 2 runs (140 to 141 atoms): 976 to 1,095 s each on 32 vCPUs (AMD EPYC).", "r²SCAN+rVV10 single point of a capacitor with spin in VASP, 2 runs (140 to 141 atoms): 3,448 to 3,719 s each on 32 vCPUs (AMD EPYC).", "TASK single point of a capacitor in VASP (141 atoms): 970 s on 32 vCPUs (AMD EPYC).", "r²SCAN+rVV10 band edges and Berry phase of a crystal that repeats the film's middle in VASP (12 atoms): 82 s on 32 vCPUs (AMD EPYC)."]}